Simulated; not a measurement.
{"property": "segregation of a dopant, solute or vacancy to a planar fault", "host": "Ru", "host_structure": "hcp", "fault": "coherent twin boundary on (1 0 -1 2)", "guest": "Be on a site of Ru", "series": ["Guests on sites of Ru at the coherent twin boundary on (1 0 -1 2) in hcp Ru"], "definition": "A segregation energy is that of the cell with the guest at a site, less that with it at the reference, 8.2 Å from the fault's middle. A negative one means that the fault binds the guest. The crystal is mirrored across the boundary.", "method": "r²SCAN, with plane waves and PAW, in a fixed periodic cell of 264 sites, in which the faults lie 17 Å apart and the guest 10.3 Å from its images. The learned potential PET-MAD, which knows no charge, relaxed 15 starts, with the guest or its neighbours pushed off each site. r²SCAN relaxed every atom, from each ideal site, keeping each start's symmetry. The plane waves faded out smoothly about a cutoff of 450 eV, with Gaussian smearing of 0.2 eV, and energies are taken to zero width. It was relaxed on 3×3×1 k-points, and its energy is on 6×6×2. The DFT code's search for lower electronic states ran on each final structure, on the coarser mesh, and included magnetic ones. PBEsol and RPBE repeated the main sites as single points on r²SCAN's structures, at 360 and 360 eV. The structures were scaled by 0.996 for PBEsol and 1.011 for RPBE, which brings the pure host to that functional's own volume. There is no spin–orbit coupling, and no vibration or temperature. Neighbours are listed out to 3.22 Å, or to 1.22 times the nearest one's distance if that is more.", "known_errors": "These segregation energies haven't been checked against measurements. Wider or longer cells, or denser k-meshes, moved the energies of ten substitutional solutes in nonmagnetic elemental metals by 0.005 eV (5%) on average, and at most by 0.02. Larger cells weren't tried in compounds. A search with three times the starts and no symmetry changed one of 13 cases drawn at random, none of them an interstitial, by over 0.01 eV. That was Ni in TiN, by 0.06, which can leave its site in several directions. A metal's expansion is an estimate, corrected by the finer mesh's stress and a guessed stiffness, and can differ by 0.05 Å from its relaxed structure's.", "doubts": ["Some of these results are doubtful; see the notes after them."], "segregation_energy_on_the_tighter_site_in_the_fault's_middle_plane_eV": {"r2SCAN": -1.011, "PBEsol": -1.052, "RPBE": -0.942}, "agreement": "The methods agree on the sign. They span 0.11, or 11% of their mean size.", "sites": [{"height_ang": 0.0, "segregation_energy_eV": {"r2SCAN": -1.011, "PBEsol": -1.052, "RPBE": -0.942}, "r2SCAN": {"without_the_guest": {"neighbours_ang": "4 Ru at 2.530, 1 Ru at 2.589, 4 Ru at 2.641, 2 Ru at 2.704", "bader_charge_e": -0.01}, "neighbours_ang": "4 Ru at 2.484, 4 Ru at 2.534, 1 Ru at 2.635, 2 Ru at 2.757", "move_off_the_site_ang": 0.1, "bader_charge_e": 1.5, "segregation_on_the_coarser_mesh_eV": -1.024}}, {"height_ang": 0.0, "segregation_energy_eV": {"r2SCAN": 0.254, "PBEsol": 0.235, "RPBE": 0.237}, "r2SCAN": {"without_the_guest": {"neighbours_ang": "1 Ru at 2.589, 4 Ru at 2.669, 2 Ru at 2.704, 4 Ru at 2.928, 2 Ru at 2.934", "bader_charge_e": 0.01}, "neighbours_ang": "1 Ru at 2.585, 4 Ru at 2.635, 2 Ru at 2.646, 2 Ru at 2.957, 4 Ru at 2.975", "move_off_the_site_ang": 0.08, "bader_charge_e": 1.37, "segregation_on_the_coarser_mesh_eV": 0.243}}, {"height_ang": -1.31, "segregation_energy_eV": {"r2SCAN": -0.214}, "r2SCAN": {"without_the_guest": {"neighbours_ang": "1 Ru at 2.619, 2 Ru at 2.641, 2 Ru at 2.647, 2 Ru at 2.669, 2 Ru at 2.704, 2 Ru at 2.715, 1 Ru at 2.802", "bader_charge_e": -0.01}, "neighbours_ang": "2 Ru at 2.559, 2 Ru at 2.606, 1 Ru at 2.634, 2 Ru at 2.657, 2 Ru at 2.708, 2 Ru at 2.718, 1 Ru at 2.891", "move_off_the_site_ang": 0.06, "bader_charge_e": 1.42, "segregation_on_the_coarser_mesh_eV": -0.233}}, {"height_ang": -7.66, "segregation_energy_eV": {"r2SCAN": 0.037}, "r2SCAN": {"without_the_guest": {"neighbours_ang": "3 Ru at 2.635, 2 Ru at 2.644, 1 Ru at 2.652, 4 Ru at 2.704, 2 Ru at 2.709", "bader_charge_e": 0.0}, "neighbours_ang": "3 Ru at 2.620, 2 Ru at 2.629, 1 Ru at 2.637, 4 Ru at 2.692, 2 Ru at 2.699", "move_off_the_site_ang": 0.0, "bader_charge_e": 1.41, "segregation_on_the_coarser_mesh_eV": 0.027}}, {"height_ang": -8.18, "role": "the reference", "stands_at_eV": 0.0, "r2SCAN": {"without_the_guest": {"neighbours_ang": "4 Ru at 2.637, 2 Ru at 2.654, 2 Ru at 2.697, 2 Ru at 2.704, 2 Ru at 2.709", "bader_charge_e": 0.0}, "neighbours_ang": "4 Ru at 2.623, 2 Ru at 2.642, 2 Ru at 2.685, 4 Ru at 2.697", "move_off_the_site_ang": 0.0, "bader_charge_e": 1.41}}], "relaxation_volume_at_the_reference_from_the_cell's_pressure_r2SCAN_ang3": -2.9, "clean_fault_r2SCAN": {"energy_mJ_per_m2": 981, "expansion_along_the_normal_ang": 0.09, "volume_for_each_site_ang3": 13.57}, "perfect_crystal_r2SCAN": {"space_group": "P6_3/mmc (194)", "unstrained_cell_to_which_the_indices_refer": {"a_ang": 2.704, "b_ang": 2.704, "c_ang": 4.263, "alpha": 90.0, "beta": 90.0, "gamma": 120.0}, "bulk_modulus_at_fixed_shape_and_sites_GPa": 338}, "structures_r2SCAN": {"about": "The atoms are those nearest the guest, in Å from it, with z along the fault's normal.", "cell_ang": [[8.113, -6.333, 0.0], [8.113, 6.333, 0.0], [0.0, 0.0, 34.85]], "at_a_height_of_0.0_ang": ["Be 0.000 0.000 0.000", "Ru -1.309 -0.965 -1.877", "Ru -1.309 -0.965 1.877", "Ru 1.309 -0.965 -1.877", "Ru 1.309 -0.965 1.877", "Ru -1.333 1.714 -1.306", "Ru -1.333 1.714 1.306", "Ru 1.333 1.714 -1.306", "Ru 1.333 1.714 1.306", "Ru 0.000 -2.635 0.000", "Ru 2.755 -0.102 0.000", "Ru -2.755 -0.102 0.000", "Ru 0.000 0.768 -3.415", "Ru 0.000 0.768 3.415", "Ru 0.000 3.630 0.000", "Ru 2.688 -2.688 0.000", "Ru -2.688 -2.688 0.000", "Ru 0.000 -2.965 -2.874", "Ru 0.000 -2.965 2.874", "Ru -2.701 0.768 -3.427", "Ru -2.701 0.768 3.427", "Ru 2.701 0.768 -3.427", "Ru 2.701 0.768 3.427", "Ru 0.000 3.350 -2.903", "Ru 0.000 3.350 2.903", "Ru -2.702 3.625 0.000", "Ru 2.702 3.625 0.000", "Ru -4.067 1.756 -1.301", "Ru -4.067 1.756 1.301", "Ru 4.067 1.756 -1.301"], "at_the_reference": ["Be 0.000 0.000 0.000", "Ru 0.000 -0.298 -2.605", "Ru 0.000 2.568 0.531", "Ru -1.331 0.863 2.089", "Ru 1.331 0.863 2.089", "Ru 1.334 -2.011 -1.076", "Ru -1.334 -2.011 -1.076", "Ru 1.340 -1.738 1.548", "Ru -1.340 -1.738 1.548", "Ru 2.696 0.004 -0.005", "Ru -2.696 0.004 -0.005", "Ru -1.353 1.719 -1.577", "Ru 1.353 1.719 -1.577", "Ru 0.000 -0.874 3.637", "Ru -2.702 2.580 0.514", "Ru 2.702 2.580 0.514", "Ru 2.703 -0.278 -2.619", "Ru -2.703 -0.278 -2.619", "Ru 0.000 -3.747 0.518", "Ru 0.000 2.858 3.136", "Ru 0.000 -2.863 -3.150", "Ru 2.704 -0.869 3.639", "Ru -2.704 -0.869 3.639", "Ru -1.352 4.315 -1.067", "Ru 1.352 4.315 -1.067", "Ru -4.060 0.854 2.095", "Ru 4.060 0.854 2.095", "Ru 2.705 -3.745 0.517", "Ru -2.705 -3.745 0.517", "Ru 4.055 -2.021 -1.065"]}, "notes_on_the_results": {"doubts": ["The two farthest sites differ by 0.037 eV, or 4% of the largest energy near the fault, so the reference is that uncertain."]}, "run_times": ["r²SCAN relaxation of the perfect crystal, in the DFT code (2 atoms): 19 s on 8 vCPUs (AMD EPYC).", "a search of a boundary's structures on the learned potential PET-MAD (44 atoms): 78 s on 16 vCPUs (AMD EPYC).", "r²SCAN relaxation of a fault, with single points of it and of the perfect crystal, in the DFT code (44 atoms): 1,285 s on 16 vCPUs (AMD EPYC).", "a search of a guest's sites and forms on the learned potential PET-MAD (264 atoms): 68 s on 16 vCPUs (Intel Xeon).", "r²SCAN runs of the wide cell without a guest, in the DFT code, 2 runs (264 atoms): 813 to 1,233 s each on 16 vCPUs (AMD EPYC, Intel Xeon).", "r²SCAN relaxation and single point of a guest at one site, in the DFT code, 5 runs (264 atoms): 172 to 209 s each on one H200.", "PBEsol search for the perfect crystal's volume, in the DFT code (2 atoms): 7 s on 8 vCPUs (AMD EPYC).", "PBEsol single points on r²SCAN's structures, in the DFT code, 3 runs (264 atoms): 1,622 to 4,780 s each on 32 vCPUs (AMD EPYC, Intel Xeon).", "RPBE search for the perfect crystal's volume, in the DFT code (2 atoms): 9 s on 8 vCPUs (AMD EPYC).", "RPBE single points on r²SCAN's structures, in the DFT code, 3 runs (264 atoms): 1,555 to 3,229 s each on 32 vCPUs (AMD EPYC, Intel Xeon)."]}